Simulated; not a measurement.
{"subject": "Diffusion of Cl in place of Cu, with one Cu vacancy, along the (112)[1-10] symmetric tilt boundary of CuAl2 (θ phase)", "series": ["Vacancies, alone or with a guest, diffusing along the (112)[1-10] symmetric tilt boundary of CuAl2 (θ phase), in which the moving element changes", "Diffusion of Cl in place of Cu, with one Cu vacancy, along grain boundaries of CuAl2 (θ phase), in which the boundary changes"], "method": "Plane-wave PAW r²SCAN, at a cutoff of 450 eV, with no spin–orbit coupling, zero-point energy, tunnelling or entropy. The periodic cell has 138 sites and one defect, 9.8 Å from its images. Its size is fixed, as are the atoms at its second boundary, 12.1 Å away. The perfect crystal's cell has 96 sites, and meshes that are about as dense. A learned potential proposed the defect's forms and the hops between them, some of several atoms at once, within about 4.5 Å of the boundary. An optimiser of ours then relaxed on r²SCAN's forces the forms that might be lowest, and the forms and saddles of the lowest routes, aiming at 0.03 eV/Å, on 6 k-points and with a Gaussian smearing of 0.25 eV. Those runs had no spin. It passed by those of the host's hops that the potential, corrected by the case's DFT results, put about 0.3 eV or more under their route's top. Hops in which atoms pass from site to site in a ring round the cell, or that take an antisite about half its width from the rest of the defect, were left out. Each relaxed hop was traced from end to end, in steps that move no atom by more than about 1 Å, so a short one may have no points but its ends and its top. No frequencies were calculated. Each energy is a single point on 31 k-points, with a search for lower electronic states, extrapolated from a smearing of 0.15 eV. There the program solves a few k-points and interpolates to the rest, and the search's trials take a coarser mesh. The other methods are such single points on r²SCAN's deciding structures, on 31 k-points, scaled to their own volume of CuAl2: PBEsol (390 eV, lengths × 1.0011) and RPBE (390 eV, lengths × 1.0199). Lengths, charges and moments are r²SCAN's. A route is a chain of hops that carries Cl on without end, at least partly along the named direction, and its migration barrier is its highest point over that defect's lowest form. A guest and its vacancy or extra atom travel together, within about half the cell's width, so routes on which they part are left out. Of the host's atoms only Cu was sent from site to site, so forms and routes with antisites weren't sought, though any that turned up count. They could raise or lower the barrier. Each migration barrier counts from the lowest state in its own cell, so where the boundary binds the mover it can have a higher one than the crystal and still carry more.", "known_errors": "In random cases without a gap, a second search, twice as hard and on another potential, changed the easiest direction's value by 0.03 eV on average (2% of the mean value), and by over 0.1 eV in 4 of 32, and the other direction's by 0.02 eV on average (1% of the mean value), and by over 0.1 eV in 3 of 32. In tests, mostly of metals' grain boundaries, a new search in a cell of about twice the area changed the easiest direction's value by 0.15 eV on average (8% of the mean value), and by over 0.1 eV in 7 of 12, and the other direction's by 0.13 eV on average (6% of the mean value), and by over 0.1 eV in 3 of 11. One ordered boundary or interface at 0 K isn't a real one, which is more disordered and has many routes. ", "lab_check": "Too few measurements could be compared to pass or fail our migration barriers in conducting compounds. The mean error of r²SCAN was 1.56 eV for 3 loosely measured activation energies of guests in films of TiN (205% of their size, with all of ours too high). Such measurements disagree widely, and a film may have open gaps between its grains.", "clean_boundary": {"method": "r²SCAN", "crystal": "θ phase", "disorientation_deg": 59.03, "energy_J_m2": 0.232, "excess_volume_A": 0.06, "roomiest_hole_radius_A": 2.33, "roomiest_hole_radius_in_the_bulk_A": 1.85, "repeat_in_coincidence_cells": 2, "found_by": "A search of 14,672 trials on interatomic potentials, ranked by the learned PET-MAD, varied the grains' slide, the boundary's number of atoms and its repeat, at the crystal's composition. r²SCAN relaxed the lowest candidates, and this is the lowest of those that ended soundly, or the simplest that ties with it."}, "doubts": ["At the boundary a lone Cu vacancy's lowest route passes through antisites in r²SCAN. Those weren't sought systematically beside the guest, so the guest's barrier may be too high, and its values don't compare with that vacancy's.", "Some of these results are doubtful; see the notes after them."], "in_the_perfect_crystal": [{"defect": "Cl in place of Cu, with one Cu vacancy", "searched": {"PET-MAD": {"starts": 111, "forms": 48, "paths": 224}, "r²SCAN": {"forms": 7, "paths": 4, "further_tops_looked_at": 10}}, "forms": [{"form": "A", "Cl": {"neighbours_A": {"Al": [2.32, 2.51, 2.54]}, "next_atom_beyond_those_A": 2.87, "Voronoi_volume_A3": 19.0, "from_the_nearest_Cu_site_A": 2.43}, "antisites": ["Al on Cu, 2.4 Å from the empty site"], "atoms_between_sites": ["Cl"], "element_of_the_empty_site": "Cu", "emptiest_Cu_site_before_it_was_emptied": {"neighbours_A": {"Cu": [2.4, 2.4], "Al": [2.56, 2.56, 2.56, 2.56, 2.56, 2.56, 2.56, 2.56]}, "next_atom_beyond_those_A": 4.24, "Voronoi_volume_A3": 12.1}, "nearest_atom_to_that_site_now_A": 2.17, "Cl_to_that_A": 2.43, "host_atoms_well_off_their_sites": 1, "over_the_lowest_form_eV": {"r²SCAN": 0.0}}, {"form": "B", "Cl": {"neighbours_A": {"Al": [2.31, 2.52, 2.54]}, "next_atom_beyond_those_A": 2.89, "Voronoi_volume_A3": 19.3, "from_the_nearest_Cu_site_A": 2.42}, "antisites": ["Al on Cu, 4.9 Å from the empty site"], "atoms_between_sites": ["Cl"], "element_of_the_empty_site": "Cu", "emptiest_Cu_site_before_it_was_emptied": {"neighbours_A": {"Cu": [2.4, 2.4], "Al": [2.56, 2.56, 2.56, 2.56, 2.56, 2.56, 2.56, 2.56]}, "next_atom_beyond_those_A": 4.24, "Voronoi_volume_A3": 12.1}, "nearest_atom_to_that_site_now_A": 2.35, "Cl_to_that_A": 2.42, "host_atoms_well_off_their_sites": 1, "over_the_lowest_form_eV": {"r²SCAN": 0.06}}, {"form": "C", "Cl": {"neighbours_A": {"Cu": [2.49, 3.09], "Al": [2.49, 2.63, 2.82, 2.86, 3.11]}, "next_atom_beyond_those_A": 3.2, "Voronoi_volume_A3": 18.7, "from_the_nearest_Cu_site_A": 2.01}, "antisites": ["Al on Cu, 4.9 Å from the empty site"], "atoms_between_sites": ["Cl"], "element_of_the_empty_site": "Cu", "emptiest_Cu_site_before_it_was_emptied": {"neighbours_A": {"Cu": [2.4, 2.4], "Al": [2.56, 2.56, 2.56, 2.56, 2.56, 2.56, 2.56, 2.56]}, "next_atom_beyond_those_A": 4.24, "Voronoi_volume_A3": 12.1}, "nearest_atom_to_that_site_now_A": 0.13, "Cl_to_that_A": 3.33, "host_atoms_well_off_their_sites": 1, "over_the_lowest_form_eV": {"r²SCAN": 0.17}}, {"form": "D", "Cl": {"neighbours_A": {"Al": [2.39, 2.39, 2.41]}, "next_atom_beyond_those_A": 2.76, "Voronoi_volume_A3": 18.2, "from_the_nearest_Cu_site_A": 2.72}, "antisites": ["Al on Cu, 2.6 Å from the empty site", "Al on Cu, 4.2 Å from the empty site"], "atoms_between_sites": ["Cl"], "element_of_the_empty_site": "Al", "emptiest_Cu_site_before_it_was_emptied": {"neighbours_A": {"Cu": [2.4, 2.4], "Al": [2.56, 2.56, 2.56, 2.56, 2.56, 2.56, 2.56, 2.56]}, "next_atom_beyond_those_A": 4.24, "Voronoi_volume_A3": 12.1}, "nearest_atom_to_that_site_now_A": 0.16, "Cl_to_that_A": 2.72, "host_atoms_well_off_their_sites": 2, "over_the_lowest_form_eV": {"r²SCAN": 1.2}}], "main_hops": [{"hop": 1, "between_forms": ["D", "B"], "atoms_that_move_A": [["Al", 2.33], ["Al", 2.23]], "Al_at_the_top": {"neighbours_A": {"Cu": [2.34, 2.44], "Al": [2.66, 2.67, 2.74, 2.8, 2.82, 2.84, 2.91], "Cl": [2.81]}, "next_atom_beyond_those_A": 3.84, "Voronoi_volume_A3": 15.4}, "top_over_its_two_ends_eV": {"r²SCAN": [0.11, 1.24]}, "top_over_the_lowest_form_eV": {"r²SCAN": 1.3}}, {"hop": 2, "between_forms": ["one that isn't listed", "one that isn't listed"], "atoms_that_move_A": [["Cl", 2.91]], "Cl_at_the_top": {"neighbours_A": {"Al": [2.25, 2.25]}, "next_atom_beyond_those_A": 2.94, "Voronoi_volume_A3": 20.4}, "top_over_the_lowest_form_eV": {"r²SCAN": 1.32}}, {"hop": 3, "between_forms": ["D", "C"], "atoms_that_move_A": [["Al", 2.31], ["Cl", 1.73]], "Cl_at_the_top": {"neighbours_A": {"Al": [2.4, 2.41, 2.41]}, "next_atom_beyond_those_A": 2.77, "Voronoi_volume_A3": 18.4}, "top_over_its_two_ends_eV": {"r²SCAN": [0.17, 1.2]}, "top_over_the_lowest_form_eV": {"r²SCAN": 1.37}}], "lowest_route_in_any_direction": {"hops_in_a_repeat": 20, "repeat_A": 4.8, "highest_hop": 3, "migration_barrier_eV": {"r²SCAN": 1.37, "PBEsol": 1.33, "RPBE": 1.17}}}], "at_the_boundary": [{"defect": "Cl in place of Cu, with one Cu vacancy", "searched": {"PET-MAD": {"starts": 716, "forms": 573, "paths": 432}, "r²SCAN": {"forms": 43, "paths": 15, "further_tops_looked_at": 22}}, "forms": [{"form": "A", "Cl": {"height_A": 0.88, "neighbours_A": {"Al": [2.31, 2.38]}, "next_atom_beyond_those_A": 2.87, "Voronoi_volume_A3": 19.5, "from_the_nearest_Cu_site_A": 1.71}, "emptiest_Cu_site_before_it_was_emptied": {"height_A": 0.07, "neighbours_A": {"Al": [2.41, 2.54, 2.56, 2.61, 2.66, 2.69, 2.83, 2.87, 2.92], "Cu": [2.5, 2.89]}, "next_atom_beyond_those_A": 3.44, "Voronoi_volume_A3": 13.9}, "nearest_atom_to_that_site_now_A": 1.62, "Cl_to_that_A": 4.29, "host_atoms_well_off_their_sites": 4, "over_the_lowest_form_eV": {"r²SCAN": 0.0}}, {"form": "B", "Cl": {"height_A": 0.55, "neighbours_A": {"Al": [2.22, 2.28]}, "next_atom_beyond_those_A": 2.97, "Voronoi_volume_A3": 18.6, "from_the_nearest_Cu_site_A": 1.18}, "emptiest_Cu_site_before_it_was_emptied": {"height_A": 0.03, "neighbours_A": {"Al": [2.43, 2.46, 2.58, 2.59, 2.62, 2.66, 2.77], "Cu": [2.48, 2.72]}, "next_atom_beyond_those_A": 3.1, "Voronoi_volume_A3": 13.8}, "nearest_atom_to_that_site_now_A": 1.57, "Cl_to_that_A": 3.25, "host_atoms_well_off_their_sites": 2, "over_the_lowest_form_eV": {"r²SCAN": 0.07}}, {"form": "C", "Cl": {"height_A": 0.84, "neighbours_A": {"Al": [2.22, 2.27]}, "next_atom_beyond_those_A": 2.97, "Voronoi_volume_A3": 18.7, "from_the_nearest_Cu_site_A": 1.18}, "emptiest_Cu_site_before_it_was_emptied": {"height_A": 0.03, "neighbours_A": {"Al": [2.43, 2.46, 2.58, 2.59, 2.62, 2.66, 2.77], "Cu": [2.48, 2.72]}, "next_atom_beyond_those_A": 3.1, "Voronoi_volume_A3": 13.8}, "nearest_atom_to_that_site_now_A": 1.35, "Cl_to_that_A": 4.37, "host_atoms_well_off_their_sites": 3, "over_the_lowest_form_eV": {"r²SCAN": 0.08}}, {"form": "D", "Cl": {"height_A": 1.3, "neighbours_A": {"Al": [2.39, 2.43, 2.45]}, "next_atom_beyond_those_A": 2.88, "Voronoi_volume_A3": 19.6, "from_the_nearest_Cu_site_A": 2.85}, "antisites": ["Al on Cu, 4.9 Å from the empty site"], "atoms_between_sites": ["Cl"], "element_of_the_empty_site": "Cu", "emptiest_Cu_site_before_it_was_emptied": {"height_A": 0.21, "neighbours_A": {"Al": [2.39, 2.44, 2.45, 2.52, 2.56, 2.6, 2.69], "Cu": [2.52, 2.74, 2.98]}, "next_atom_beyond_those_A": 3.19, "Voronoi_volume_A3": 13.1}, "nearest_atom_to_that_site_now_A": 0.51, "Cl_to_that_A": 2.88, "host_atoms_well_off_their_sites": 1, "over_the_lowest_form_eV": {"r²SCAN": 0.77}}, {"form": "E", "Cl": {"height_A": 1.14, "neighbours_A": {"Al": [2.16, 2.43]}, "next_atom_beyond_those_A": 2.77, "Voronoi_volume_A3": 18.4, "from_the_nearest_Cu_site_A": 2.19}, "emptiest_Cu_site_before_it_was_emptied": {"height_A": 4.12, "neighbours_A": {"Cu": [2.4, 2.5], "Al": [2.44, 2.51, 2.51, 2.54, 2.54, 2.56, 2.57, 2.63]}, "next_atom_beyond_those_A": 4.06, "Voronoi_volume_A3": 12.0}, "nearest_atom_to_that_site_now_A": 2.24, "Cl_to_that_A": 4.22, "host_atoms_well_off_their_sites": 3, "over_the_lowest_form_eV": {"r²SCAN": 1.58}}, {"form": "F", "Cl": {"height_A": 1.13, "neighbours_A": {"Al": [2.44, 2.49, 2.63]}, "next_atom_beyond_those_A": 3.23, "Voronoi_volume_A3": 20.7, "from_the_nearest_Cu_site_A": 2.76}, "antisites": ["Al on Cu, 4.4 Å from the empty site"], "atoms_between_sites": ["Al", "Al", "Al", "Al", "Al", "Cl", "Cu", "Cu", "Cu"], "element_of_the_empty_site": "Cu", "emptiest_Cu_site_before_it_was_emptied": {"height_A": 0.21, "neighbours_A": {"Al": [2.39, 2.44, 2.45, 2.52, 2.56, 2.6, 2.69], "Cu": [2.52, 2.74, 2.98]}, "next_atom_beyond_those_A": 3.19, "Voronoi_volume_A3": 13.1}, "nearest_atom_to_that_site_now_A": 1.69, "Cl_to_that_A": 2.76, "host_atoms_well_off_their_sites": 5, "over_the_lowest_form_eV": {"r²SCAN": 1.94}}, {"form": "G", "Cl": {"height_A": 0.7, "neighbours_A": {"Al": [2.29, 2.3, 2.47]}, "next_atom_beyond_those_A": 3.05, "Voronoi_volume_A3": 18.6, "from_the_nearest_Cu_site_A": 1.43}, "emptiest_Cu_site_before_it_was_emptied": {"height_A": 1.54, "neighbours_A": {"Al": [2.43, 2.48, 2.53, 2.54, 2.66, 2.66, 2.7, 2.71, 3.12], "Cu": [2.51, 2.74]}, "next_atom_beyond_those_A": 4.03, "Voronoi_volume_A3": 13.1}, "nearest_atom_to_that_site_now_A": 2.37, "Cl_to_that_A": 2.68, "host_atoms_well_off_their_sites": 1, "over_the_lowest_form_eV": {"r²SCAN": 2.0}}], "main_hops": [{"hop": 1, "between_forms": ["G", "D"], "atoms_that_move_A": [["Cu", 2.81], ["Cl", 2.16], ["Al", 1.64], ["Cu", 1.16]], "Cl_at_the_top": {"height_A": 0.71, "neighbours_A": {"Al": [2.28, 2.47, 2.48]}, "next_atom_beyond_those_A": 3.07, "Voronoi_volume_A3": 19.4}, "top_over_its_two_ends_eV": {"r²SCAN": [0.45, 1.68]}, "top_over_the_lowest_form_eV": {"r²SCAN": 2.45}}, {"hop": 2, "between_forms": ["F", "E"], "atoms_that_move_A": [["Cu", 2.44], ["Al", 1.78], ["Cu", 1.01], ["Cl", 0.85]], "Cl_at_the_top": {"height_A": 1.09, "neighbours_A": {"Al": [2.26, 2.46]}, "next_atom_beyond_those_A": 2.95, "Voronoi_volume_A3": 19.6}, "top_over_its_two_ends_eV": {"r²SCAN": [0.6, 0.97]}, "top_over_the_lowest_form_eV": {"r²SCAN": 2.54}}], "lowest_route_along_[1-10]": {"highest_hop": 2, "migration_barrier_eV": {"r²SCAN": 2.54, "PBEsol": 2.52, "RPBE": 2.21}}, "lowest_route_along_[11-1]": {"highest_hop": 2, "migration_barrier_eV": {"r²SCAN": 2.54, "PBEsol": 2.52, "RPBE": 2.21}}}], "result": {"in the perfect crystal": {"migration_barrier_eV": {"r²SCAN": 1.37, "PBEsol": 1.33, "RPBE": 1.17}}, "along [1-10]": {"migration_barrier_eV": {"r²SCAN": 2.54, "PBEsol": 2.52, "RPBE": 2.21}}, "along [11-1]": {"migration_barrier_eV": {"r²SCAN": 2.54, "PBEsol": 2.52, "RPBE": 2.21}}, "segregation_energy_eV_negative_if_bound": {"r²SCAN": -1.32, "PBEsol": -1.38, "RPBE": -1.21}, "easiest_top_over_the_lowest_state_in_the_perfect_crystal_eV": {"r²SCAN": 1.22, "PBEsol": 1.14, "RPBE": 1.0}, "easiest_direction_less_the_perfect_crystal_eV": {"r²SCAN": 1.18, "PBEsol": 1.18, "RPBE": 1.04}, "agreement": "The methods agree on the sign. In r²SCAN, PBEsol and RPBE the migration barrier is higher along the boundary. They span 0.14 eV, or 12% of the largest.", "with_the_segregation_energy_counted": {"about": "That difference plus the segregation energy is the change in the activation energy of the flux that this defect carries, while it's dilute and in equilibrium with the perfect crystal. A strongly bound one soon fills its sites, and then gains less. Another defect may carry more.", "easiest_direction_less_the_perfect_crystal_eV": {"r²SCAN": -0.14, "PBEsol": -0.19, "RPBE": -0.17}, "agreement": "The methods agree on the sign. In r²SCAN, PBEsol and RPBE that flux has a lower activation energy along the boundary. They span 0.05 eV, or 26% of the largest."}, "log10_rates": {"about": "The common logarithm of (kT/h) exp(−E/kT), per second, with that migration barrier as E. The prefactor is assumed, and entropies and correlation are left out, so it may be off by a few powers of ten. It's for a defect that is already there.", "at_100_C": {"easiest direction": {"r²SCAN": -21.4, "PBEsol": -21.1, "RPBE": -17.0, "spread": 4.4}, "perfect crystal": {"r²SCAN": -5.6, "PBEsol": -5.1, "RPBE": -2.9, "spread": 2.7}}, "at_400_C": {"easiest direction": {"r²SCAN": -5.9, "PBEsol": -5.7, "RPBE": -3.4, "spread": 2.5}, "perfect crystal": {"r²SCAN": 2.9, "PBEsol": 3.2, "RPBE": 4.4, "spread": 1.5}}}}, "structures": {"of": "Cl in place of Cu, with one Cu vacancy, at the boundary, relaxed in r²SCAN", "cell_A": [[8.4873, 4.8752, 0.0], [0.0, 9.7504, 0.0], [0.0, 0.0, 24.1337]], "boundary_at_z_A": 12.07, "symbols": "Al Al Al Al Al Al Al Al Al Al Al Al Al Al Al Cu Cu Cu Cu Cu Cu Cu Cu Cu Cu Cu Al Al Al Al Al Al Al Al Al Al Al Al Al Al Al Al Al Al Al Al Al Al Al Al Al Al Al Al Al Al Al Al Al Al Al Al Al Al Al Al Al Al Al Al Al Al Al Al Al Al Al Al Al Al Al Al Al Al Al Al Al Al Al Al Al Al Al Al Al Al Al Al Al Al Al Al Al Cu Cu Cu Cu Cu Cu Cu Cu Cu Cu Cu Cu Cu Cu Cu Cu Cu Cu Cu Cu Cu Cu Cu Cu Cu Cu Cu Cu Cu Cu Cu Cu Cu Cl", "lowest_form_A": [[5.26, 6.21, 0.24], [5.37, 11.35, 0.3], [1.02, 3.48, 0.87], [1.04, 8.43, 1.06], [6.68, 4.68, 1.79], [3.84, 9.62, 1.83], [6.82, 9.65, 1.85], [3.94, 4.65, 1.85], [4.6, 9.84, 22.17], [7.44, 8.48, 22.81], [7.35, 13.24, 23.09], [3.24, 3.05, 23.46], [3.14, 7.98, 23.46], [8.26, 5.86, 23.91], [8.46, 10.73, 23.94], [2.21, 10.49, 0.03], [5.4, 8.66, 0.21], [7.33, 7.24, 1.54], [7.44, 12.09, 1.56], [3.24, 7.19, 1.64], [3.24, 2.31, 1.65], [5.28, 12.27, 22.18], [5.28, 7.36, 22.19], [1.08, 7.25, 22.24], [1.07, 2.35, 22.29], [2.49, 5.52, 24.07], [1.13, 5.88, 2.39], [1.08, 1.1, 2.4], [5.34, 12.13, 3.07], [5.32, 7.3, 3.09], [8.25, 13.33, 3.76], [8.25, 8.43, 3.78], [2.42, 3.55, 3.82], [2.43, 8.42, 3.81], [5.35, 4.74, 4.45], [5.35, 9.63, 4.46], [1.09, 1.24, 5.2], [1.12, 6.1, 5.21], [6.7, 7.29, 5.84], [6.7, 12.16, 5.85], [4.0, 7.28, 5.87], [4.0, 2.4, 5.88], [1.1, 8.44, 6.47], [1.11, 3.58, 6.51], [5.36, 4.91, 7.28], [5.35, 9.82, 7.27], [8.23, 10.99, 7.96], [8.26, 6.12, 7.9], [2.47, 10.98, 7.98], [2.44, 6.11, 7.95], [5.34, 7.29, 8.56], [5.36, 12.13, 8.63], [1.11, 8.59, 9.21], [1.08, 3.77, 9.28], [6.69, 9.84, 10.0], [6.68, 4.99, 9.85], [4.03, 9.78, 10.02], [4.0, 5.02, 9.97], [1.12, 6.11, 10.67], [1.08, 1.29, 10.54], [5.36, 12.86, 11.38], [5.4, 7.54, 11.33], [0.34, 8.72, 11.74], [2.22, 3.87, 11.76], [3.08, 8.52, 12.36], [3.31, 1.47, 12.45], [7.47, 11.24, 12.53], [7.98, 8.59, 12.12], [1.8, 9.92, 14.15], [4.62, 4.74, 13.74], [1.83, 5.03, 14.06], [5.42, 9.64, 13.42], [7.38, 8.07, 14.64], [7.39, 13.13, 14.54], [3.18, 2.41, 15.21], [3.07, 7.3, 15.27], [0.16, 1.26, 16.01], [0.22, 6.12, 15.94], [6.02, 10.95, 15.88], [5.92, 6.09, 15.87], [3.12, 9.83, 16.6], [3.14, 4.92, 16.57], [7.35, 13.37, 17.34], [7.35, 8.52, 17.33], [1.77, 7.32, 17.97], [1.79, 2.43, 17.98], [4.49, 7.33, 17.96], [4.51, 12.21, 17.96], [7.36, 6.16, 18.61], [7.37, 11.02, 18.61], [3.12, 9.71, 19.39], [3.14, 4.84, 19.39], [0.2, 3.59, 20.02], [0.2, 8.48, 20.04], [6.03, 3.66, 20.05], [6.01, 8.54, 20.06], [3.13, 7.37, 20.7], [3.13, 2.48, 20.7], [7.37, 5.94, 21.39], [7.38, 10.93, 21.4], [1.72, 4.74, 21.92], [1.75, 9.65, 21.94], [4.55, 4.92, 22.08], [7.45, 6.05, 3.74], [7.49, 10.94, 3.79], [3.23, 6.02, 3.8], [3.22, 10.91, 3.82], [7.47, 4.85, 5.83], [7.48, 9.72, 5.86], [3.21, 9.72, 5.88], [3.23, 4.83, 5.88], [7.47, 13.39, 7.92], [7.46, 8.55, 7.94], [3.24, 8.53, 7.94], [3.23, 3.66, 7.97], [3.28, 2.43, 10.12], [3.2, 7.4, 10.1], [7.46, 12.25, 10.15], [7.46, 7.35, 10.05], [3.25, 6.08, 12.27], [1.12, 7.36, 13.62], [1.19, 2.58, 13.63], [5.01, 7.26, 13.72], [5.31, 12.06, 13.67], [0.95, 8.54, 15.89], [1.0, 3.64, 15.9], [5.22, 8.56, 15.82], [5.27, 3.64, 15.84], [1.0, 9.75, 17.99], [1.02, 4.87, 17.98], [5.24, 4.89, 17.97], [5.24, 9.76, 17.97], [0.99, 1.23, 20.05], [1.0, 6.1, 20.03], [5.25, 6.13, 20.06], [5.25, 10.99, 20.07], [7.35, 5.15, 12.95]], "top_of_the_easiest_route_A": [[5.26, 6.21, 0.24], [5.37, 11.35, 0.3], [1.02, 3.48, 0.87], [1.04, 8.43, 1.06], [6.68, 4.68, 1.79], [3.84, 9.62, 1.83], [6.82, 9.65, 1.85], [3.94, 4.65, 1.85], [4.6, 9.84, 22.17], [7.44, 8.48, 22.81], [7.35, 13.24, 23.09], [3.24, 3.05, 23.46], [3.14, 7.98, 23.46], [8.26, 5.86, 23.91], [8.46, 10.73, 23.94], [2.21, 10.49, 0.03], [5.4, 8.66, 0.21], [7.33, 7.24, 1.54], [7.44, 12.09, 1.56], [3.24, 7.19, 1.64], [3.24, 2.31, 1.65], [5.28, 12.27, 22.18], [5.28, 7.36, 22.19], [1.08, 7.25, 22.24], [1.07, 2.35, 22.29], [2.49, 5.52, 24.07], [1.14, 5.88, 2.35], [1.08, 1.1, 2.41], [5.35, 12.13, 3.07], [5.33, 7.32, 3.09], [8.26, 13.33, 3.74], [8.25, 8.41, 3.75], [2.42, 3.55, 3.8], [2.45, 8.44, 3.82], [5.35, 4.74, 4.42], [5.37, 9.64, 4.47], [1.08, 1.19, 5.19], [1.14, 6.11, 5.11], [6.81, 7.28, 5.89], [6.68, 12.09, 5.85], [4.06, 7.31, 5.84], [3.96, 2.43, 5.87], [1.14, 8.45, 6.47], [1.06, 3.54, 6.43], [5.36, 4.83, 7.18], [5.49, 9.77, 7.28], [8.69, 10.84, 7.61], [8.21, 5.91, 7.97], [2.41, 10.96, 7.95], [2.81, 6.16, 7.98], [5.5, 7.11, 8.4], [5.0, 12.3, 8.51], [1.12, 8.1, 9.16], [0.88, 3.4, 9.21], [6.43, 9.12, 9.79], [6.84, 4.51, 10.03], [3.1, 9.75, 10.34], [4.05, 4.75, 9.98], [-0.35, 6.62, 11.0], [1.11, 1.71, 11.38], [5.34, 11.39, 11.26], [5.47, 6.4, 11.44], [0.73, 8.89, 11.65], [-1.08, 3.56, 12.2], [3.09, 7.66, 12.55], [3.21, 3.13, 12.48], [7.32, 10.9, 13.49], [7.5, 5.93, 13.29], [1.81, 9.87, 13.94], [4.73, 4.94, 13.76], [1.96, 5.05, 14.0], [4.48, 9.83, 13.91], [7.41, 8.51, 14.76], [7.37, 13.42, 14.72], [3.16, 2.38, 15.22], [3.17, 7.31, 15.27], [0.27, 1.25, 15.91], [0.25, 6.13, 15.92], [6.0, 11.01, 15.94], [6.04, 6.13, 15.92], [3.14, 9.82, 16.58], [3.14, 4.96, 16.58], [7.37, 13.37, 17.4], [7.38, 8.49, 17.43], [1.78, 7.32, 17.99], [1.78, 2.43, 18.0], [4.47, 7.33, 18.0], [4.47, 12.21, 18.01], [7.38, 6.14, 18.63], [7.38, 11.02, 18.64], [3.13, 9.7, 19.4], [3.13, 4.83, 19.41], [0.21, 3.59, 20.04], [0.21, 8.48, 20.05], [6.04, 3.66, 20.08], [6.04, 8.54, 20.09], [3.13, 7.37, 20.7], [3.13, 2.48, 20.71], [7.37, 5.94, 21.4], [7.39, 10.93, 21.42], [1.73, 4.74, 21.93], [1.75, 9.65, 21.94], [4.54, 4.92, 22.1], [7.44, 6.03, 3.74], [7.5, 10.94, 3.76], [3.24, 6.04, 3.78], [3.23, 10.9, 3.83], [7.48, 4.79, 5.82], [7.5, 9.66, 5.82], [3.26, 9.72, 5.91], [3.24, 4.85, 5.84], [7.48, 13.26, 7.88], [6.9, 11.21, 9.03], [3.34, 8.59, 8.02], [3.0, 3.69, 7.96], [3.15, 2.43, 10.15], [7.51, 6.99, 10.11], [4.95, 8.91, 11.68], [6.89, 3.54, 12.34], [3.58, 7.32, 10.11], [0.98, 7.36, 13.7], [1.03, 2.56, 13.71], [5.35, 7.38, 13.72], [5.22, 12.18, 13.75], [1.03, 8.53, 15.91], [1.06, 3.66, 15.92], [5.26, 8.53, 15.95], [5.23, 3.68, 15.93], [1.01, 9.75, 17.98], [1.02, 4.88, 17.98], [5.24, 4.89, 18.0], [5.25, 9.78, 18.02], [1.0, 1.21, 20.05], [1.0, 6.1, 20.04], [5.26, 6.13, 20.07], [5.26, 10.99, 20.09], [1.29, 5.06, 10.98]]}, "notes_on_the_results": {"doubts": ["For Cl in place of Cu, with one Cu vacancy, at the boundary: its route along [1-10] passes a form with an atom on another element's site, and such routes weren't sought systematically.", "For Cl in place of Cu, with one Cu vacancy, at the boundary: its route along [11-1] passes a form with an atom on another element's site, and such routes weren't sought systematically.", "For Cl in place of Cu, with one Cu vacancy, in the perfect crystal: its lowest form has an atom on another element's site, and might come apart. Such forms weren't sought systematically, so other cells may have one that was missed. The relaxed hops of its routes don't pass that form, so its barriers assume equilibrium between the forms, and leaving it may take more.", "For Cl in place of Cu, with one Cu vacancy, in the perfect crystal: its route in any direction passes a form with an atom on another element's site, and such routes weren't sought systematically."]}, "run_times": ["search for forms and paths on the learned potential PET-MAD (137 atoms): 7,762 s on 16 vCPUs (AMD EPYC).", "r²SCAN relaxations of forms, paths and saddles in the DFT code, 14 runs (137 atoms): 29 to 157 s each on one H100.", "force constants on the learned potential PET-MAD, from which DFT's optimiser starts, 12 runs (137 atoms): 50 to 249 s each on 8 vCPUs (AMD EPYC, Intel Xeon).", "search for forms and paths on the learned potential PET-MAD, 14 runs (95 to 137 atoms): 2 to 2,061 s each on 8 vCPUs (AMD EPYC, Intel Xeon).", "r²SCAN single point, with a search for lower electronic states, in the DFT code, 9 runs (137 atoms): 29 to 55 s each on one H100.", "PBEsol stresses of the perfect crystal, for its lattice, in the DFT code (6 atoms): 51 s on 16 vCPUs (AMD EPYC).", "PBEsol single point, with a search for lower electronic states, in the DFT code, 3 runs (137 to 138 atoms): 16 to 23 s each on one H100.", "RPBE stresses of the perfect crystal, for its lattice, in the DFT code (6 atoms): 49 s on 16 vCPUs (AMD EPYC).", "RPBE single point, with a search for lower electronic states, in the DFT code, 3 runs (137 to 138 atoms): 16 to 18 s each on one H100.", "r²SCAN single point, with a search for lower electronic states, in the DFT code (138 atoms): 25 s on one H200.", "r²SCAN relaxations of forms, paths and saddles in the DFT code, 10 runs (95 atoms): 142 to 507 s each on 8 vCPUs (AMD EPYC, AMD EPYC 9755).", "r²SCAN single point, with a search for lower electronic states, in the DFT code, 8 runs (95 to 96 atoms): 247 to 669 s each on 8 vCPUs (AMD EPYC, AMD EPYC 9755, Intel Xeon).", "PBEsol single point, with a search for lower electronic states, in the DFT code, 4 runs (95 to 96 atoms): 145 to 199 s each on 8 vCPUs (AMD EPYC, AMD EPYC 9755).", "RPBE single point, with a search for lower electronic states, in the DFT code, 4 runs (95 to 96 atoms): 126 to 188 s each on 8 vCPUs (AMD EPYC, AMD EPYC 9755)."]}